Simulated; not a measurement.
{"formula": "Eu3P3N7", "space_group": "P2/c", "property": "effective masses", "method": {"name": "r²SCAN without spin–orbit coupling or phonons, as the bare bands' conductivity masses, averaged over each edge's carriers at 300 K", "program": "The DFT code and BoltzTraP2 26.3.1", "known_error": "We have no test on magnets or on bands as narrow as its holes', whose masses depend strongly on the functional, and whose real carriers often hop as small polarons."}, "notes": ["A carrier's mass is the harmonic mean over directions.", "The distance to the next band is the least at one k-point, among the states within 0.1 eV of the edge.", "A density-of-states mass is that of one band with both spins which would hold as many carriers.", "Spin–orbit coupling on its heavy atoms can change the masses markedly.", "The moments are held in their order, which a real crystal may have lost at 300 K. Another order, even of nearly the same energy, can halve or double a heavy mass.", "Values are capped at 50 mₑ. A heavier mass is only rough, and the interpolation's noise can make it far too light.", "r²SCAN puts europium's filled 4f states too high, so the holes here may be theirs where a real crystal's aren't.", "Coordinates of k are in the reciprocal axes of the conventional cell.", "The remaining notes are on the crystal's structure and ground state.", "r²SCAN can make the volume of a compound of divalent Eu 5% too small.", "r²SCAN puts europium's filled 4f states too high, so the real gap may be much wider than r²SCAN's.", "r²SCAN can choose the wrong magnetic order, or give one to a crystal that really has none."], "caution": "Some of these results are doubtful; see the notes after them.", "structure": {"cell": {"a": 6.849, "b": 7.361, "c": 7.057, "beta": 104.78}, "sites": [["Eu", "2e", 0, 0.0421, 0.25], ["Eu", "4g", 0.234, 0.3981, 0.9477], ["P", "2f", 0.5, 0.1342, 0.25], ["P", "4g", 0.3249, 0.207, 0.5756], ["N", "2f", 0.5, 0.6991, 0.25], ["N", "4g", 0.1071, 0.2831, 0.5715], ["N", "4g", 0.3263, 0.016, 0.098], ["N", "4g", 0.3802, 0.2702, 0.3662]], "relaxed_in": "r²SCAN", "starting_structure": "a guess, made by putting other elements into another crystal's structure, and relaxing or resizing it with learned potentials"}, "values": {"electron_mass_mₑ": 1.4, "electron_masses_by_direction_mₑ": {"at 3° from [101]": 1.0, "along b": 1.5, "at 5° from [10−1]": 1.8}, "electron_density_of_states_mass_mₑ": 0.88, "effective_density_of_conduction_states_at_300_K_per_cm3": 2.1e+19, "conduction_bottom_at": "zone-boundary point k = (0.5, 0.5, 0)", "distance_to_the_next_conduction_band_of_its_spin_eV": 0.22, "distance_to_the_conduction_bottom_of_the_other_spin_eV": 0.62, "hole_mass_mₑ": 32, "hole_masses_by_direction_mₑ": {"along a": 13, "normal to the ab plane": "over 50", "along b": "over 50"}, "hole_density_of_states_mass_mₑ": 17, "effective_density_of_valence_states_at_300_K_per_cm3": 1.8e+21, "valence_top_at": "near k = (0.01, 0, 0.28)", "distance_to_the_next_valence_band_of_its_spin_eV": 0.0, "distance_to_the_valence_top_of_the_other_spin_eV": 2.78}, "ground_state": {"method": "r²SCAN", "program": "dft", "energy_above_hull_meV_per_atom": 0, "magnetic_order": "ferromagnetic"}, "notes_on_the_results": {"notes": ["Holes, whose edge lies at a point near k = (0.01, 0, 0.28): 13.0 mₑ along a, 80 normal to the ab plane and 250 along b, with a harmonic mean of 32.1. Their density-of-states mass, that of one band with both spins which would hold as many carriers as all their valleys do, is 17.4 mₑ. At the edge's own wavevector, the next band of its spin lies 0.03 eV lower. Among the states within 0.1 eV of the edge, that vertical distance falls to zero. The other spin's edge lies about 2.78 eV lower.", "HSE06 puts the valence top near k = (0.03, 0.5, −0.48), so the holes' masses may differ from these.", "The gap of these bands, 0.52 eV, is well under HSE06's, 2.25, so their edges may be other states than the real ones, or have other shapes."]}, "run_times": {"this_property": ["r²SCAN single point with band energies, 7 runs (26 atoms, 128 k-points, spin-polarised): from 56 s to 2.9 min (both of those: bands at 320 k-points) on 16 vCPUs, summing to 9.8 min.", "BoltzTraP2, band interpolation and Boltzmann transport (26 atoms, 40 bands, 638 irreducible k-points): 49 s on 4 vCPUs (AMD EPYC).", "Together these used 2.7 vCPU-hours."]}}